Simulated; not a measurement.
{"series": "The dislocations of BP, each in its lowest form found", "what_changes": "the dislocation", "about": "These values are gathered from the members' own records, and the series may have further members that aren't given here. A pair of members is compared in the methods that have both. The methods disagree on it if two put it in opposite orders, each by more than any stated margin, and it's otherwise too close to tell if one is within that margin. Signs are counted likewise. A percentage is null where the mean size is within the margin. Agreement between methods doesn't show that they're right.", "quantities": [{"quantity": "the excess energy in that array, in eV for each Å of line", "methods_and_checks": ["Plane-wave PAW DFT, on periodic arrays of dislocations 1 to 4 nm apart. r²SCAN relaxed the structures, and the other methods are single points. This kind of calculation missed its check against measurements. Only 4 of 11 HSE06 level depths were within a factor of 1.5 (median error 61%), and those of partials in CdTe, ZnSe and GaN, which charge each other in these cells, were 680–850% too deep. r²SCAN matched 9 of 11 imaged forms, no better than guessing, missing AlN's edge and GaN's mixed core. Two spacings in CdTe were 1% and 11% too wide. Energies and bond lengths are unchecked."], "members": [{"member": "30° Shockley partial", "r²SCAN": 0.796, "HSE06": 0.802, "dielectric-dependent r²SCAN hybrid": 0.82}, {"member": "90° Shockley partial", "r²SCAN": 1.072, "HSE06": 1.082, "dielectric-dependent r²SCAN hybrid": 1.102}, {"member": "Frank partial of interstitial type", "note": "In r²SCAN this cell has little or no gap, so its energy and structure may depend on the few k-points along the line, and a hybrid's gap or moments there can be false. The DFT code warned of unconfirmed_nonmagnetic_state in r²SCAN.", "r²SCAN": 2.221, "HSE06": 2.26, "dielectric-dependent r²SCAN hybrid": 2.29}, {"member": "Frank partial of vacancy type", "note": "A core is split or spread over 6 Å, so its parts lie nearer to the other dislocation than its middle does, and its energy depends on this cell more than a compact one's.", "r²SCAN": 1.838, "HSE06": 1.863, "dielectric-dependent r²SCAN hybrid": 1.891}, {"member": "perfect screw dislocation", "note": "A core is split or spread over 7 Å, so its parts lie nearer to the other dislocation than its middle does, and its energy depends on this cell more than a compact one's. The lowest form here is split into two 30° partials, side by side. ", "r²SCAN": 1.614, "HSE06": 1.625, "dielectric-dependent r²SCAN hybrid": 1.658}, {"member": "perfect 60° dislocation", "note": "In r²SCAN this cell has little or no gap, so its energy and structure may depend on the few k-points along the line, and a hybrid's gap or moments there can be false. The DFT code warned of gap_may_close in the dielectric-dependent r²SCAN hybrid. The DFT code warned of unstable_filling in HSE06.", "r²SCAN": 2.073, "HSE06": 2.11, "dielectric-dependent r²SCAN hybrid": 2.132}, {"member": "Lomer edge dislocation", "note": "So whatever happens over about 5 Å from a core may owe more to the cell than to a lone dislocation.", "r²SCAN": 1.975, "HSE06": 1.997, "dielectric-dependent r²SCAN hybrid": 2.02}], "agreement": {"margin": 0.005, "all methods": {"on_each_member's_sign": {"agree": 7, "disagree": 0}, "on_each_pair's_order": {"agree": 21, "disagree": 0}}, "HSE06 against r²SCAN": {"on_each_member's_sign": {"agree": 7, "disagree": 0}, "on_each_pair's_order": {"agree": 21, "disagree": 0}, "mean_difference": 0.0214, "mean_absolute_difference_as_percent_of_the_mean_size": 1.3, "mean_absolute_difference_in_changes_between_members_as_percent_of_their_mean_size": 2.5}, "dielectric-dependent r²SCAN hybrid against r²SCAN": {"on_each_member's_sign": {"agree": 7, "disagree": 0}, "on_each_pair's_order": {"agree": 21, "disagree": 0}, "mean_difference": 0.0463, "mean_absolute_difference_as_percent_of_the_mean_size": 2.8, "mean_absolute_difference_in_changes_between_members_as_percent_of_their_mean_size": 3.0}}}, {"quantity": "how far the array's Kohn–Sham gap lies below the crystal's, in eV", "methods_and_checks": ["Plane-wave PAW DFT, on periodic arrays of dislocations 1 to 4 nm apart. r²SCAN relaxed the structures, and the other methods are single points. This kind of calculation missed its check against measurements. Only 4 of 11 HSE06 level depths were within a factor of 1.5 (median error 61%), and those of partials in CdTe, ZnSe and GaN, which charge each other in these cells, were 680–850% too deep. r²SCAN matched 9 of 11 imaged forms, no better than guessing, missing AlN's edge and GaN's mixed core. Two spacings in CdTe were 1% and 11% too wide. Energies and bond lengths are unchecked."], "members": [{"member": "30° Shockley partial", "r²SCAN": 0.41, "HSE06": 0.44, "dielectric-dependent r²SCAN hybrid": 0.44}, {"member": "90° Shockley partial", "r²SCAN": 0.65, "HSE06": 0.71, "dielectric-dependent r²SCAN hybrid": 0.69}, {"member": "Frank partial of interstitial type", "note": "In r²SCAN this cell has little or no gap, so its energy and structure may depend on the few k-points along the line, and a hybrid's gap or moments there can be false. The DFT code warned of unconfirmed_nonmagnetic_state in r²SCAN.", "r²SCAN": 1.42, "HSE06": 1.75, "dielectric-dependent r²SCAN hybrid": 1.62}, {"member": "Frank partial of vacancy type", "note": "A core is split or spread over 6 Å, so its parts lie nearer to the other dislocation than its middle does, and its energy depends on this cell more than a compact one's.", "r²SCAN": 0.79, "HSE06": 0.89, "dielectric-dependent r²SCAN hybrid": 0.84}, {"member": "perfect screw dislocation", "note": "A core is split or spread over 7 Å, so its parts lie nearer to the other dislocation than its middle does, and its energy depends on this cell more than a compact one's. The lowest form here is split into two 30° partials, side by side. ", "r²SCAN": 0.37, "HSE06": 0.36, "dielectric-dependent r²SCAN hybrid": 0.36}, {"member": "perfect 60° dislocation", "note": "In r²SCAN this cell has little or no gap, so its energy and structure may depend on the few k-points along the line, and a hybrid's gap or moments there can be false. The DFT code warned of gap_may_close in the dielectric-dependent r²SCAN hybrid. The DFT code warned of unstable_filling in HSE06.", "r²SCAN": 1.42, "HSE06": 1.96, "dielectric-dependent r²SCAN hybrid": 1.8}, {"member": "Lomer edge dislocation", "note": "So whatever happens over about 5 Å from a core may owe more to the cell than to a lone dislocation.", "r²SCAN": 0.97, "HSE06": 1.01, "dielectric-dependent r²SCAN hybrid": 1.0}], "agreement": {"margin": 0.03, "all methods": {"on_each_member's_sign": {"agree": 7, "disagree": 0}, "on_each_pair's_order": {"agree": 20, "disagree": 0, "too_close_to_tell": 1}}, "HSE06 against r²SCAN": {"on_each_member's_sign": {"agree": 7, "disagree": 0}, "on_each_pair's_order": {"agree": 20, "disagree": 0, "too_close_to_tell": 1}, "mean_difference": 0.156, "mean_absolute_difference_as_percent_of_the_mean_size": 18.4, "mean_absolute_difference_in_changes_between_members_as_percent_of_their_mean_size": 42.1}, "dielectric-dependent r²SCAN hybrid against r²SCAN": {"on_each_member's_sign": {"agree": 7, "disagree": 0}, "on_each_pair's_order": {"agree": 20, "disagree": 0, "too_close_to_tell": 1}, "mean_difference": 0.103, "mean_absolute_difference_as_percent_of_the_mean_size": 12.3, "mean_absolute_difference_in_changes_between_members_as_percent_of_their_mean_size": 27.9}}}]}